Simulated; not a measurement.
{"series": "Wet etching by ClO⁻, as an oxidant, with 3 further water molecules: Si–SiH₃, with H or OH on the centre", "what_changes": "the number of OH groups on the centre", "about": "These values are gathered from the members' own records, and the series may have further members that aren't given here. A pair of members is compared in the methods that have both. The methods disagree on it if two put it in opposite orders, each by more than any stated margin, and it's otherwise too close to tell if one is within that margin. Signs are counted likewise. A percentage is null where the mean size is within the margin. Agreement between methods doesn't show that they're right.", "quantities": [{"quantity": "the free-energy barrier at 25 °C, in kJ/mol, as the largest rise from the separate reactants, their complex or an intermediate", "methods_and_checks": ["Each cluster is a free molecule, whose name gives the bond that breaks after a dash, or as atoms 1 and 2 of its SMILES, and one step's rate isn't a film's etch rate. The functionals' values are def2-TZVPD single points by PySCF 2.15.1, in SMD water unless another continuum is named, on B3LYP-D4's structures, which a learned potential proposed, and with B3LYP-D4's vibrations. Any CCSD(T) is Psi4 1.11's DLPNO, with MP2's correction to the basis limit and ωB97M-V's solvation. The separate reactants are the cluster alone, and the etchant with its waters, each at 1 mol/L but for water, which is pure. Every method's barrier is along the path whose top is the lowest found by ωB97M-V, though it may start from a minimum beside that path, and every method's highest free energy is on that same path, which needn't be the lowest by the other methods. These calculations missed their check against measurements. ωB97M-V's barriers are 13 kJ/mol (17%) off on average for molecules in water, and order 49 of 53 clearly different pairs rightly, but its differences are about as far off as the measured ones are large. Against films' etch rates it's 27 kJ/mol (30%) off for Si, Ge and their compounds, and 44 (54%) too low for metals' oxides. It orders only 24 of 35 clear pairs of films rightly, and wrongly makes nitride faster than silica in dilute HF, and Ge slower than Si in H₂O₂.", "The products' complex is the lowest oxidised form that was found, which may lie further steps beyond the last saddle.", "The search sought only the transfer of the oxidant's O, and not of its Cl, which may be much faster."], "members": [{"member": "SiH₂(OH)–SiH₃", "note": "Oxidation in one step.", "ωB97M-V": 36.9, "PBE0-D3(BJ)": 41.3, "r²SCAN-D4": 34.0, "LC-ωPBE-D3(BJ)": 44.1, "CCSD(T)": 41.6, "ωB97M-V in C-PCM": 35.4}, {"member": "SiH(OH)₂–SiH₃", "note": "Oxidation in several steps.", "ωB97M-V": 35.7, "PBE0-D3(BJ)": 35.8, "r²SCAN-D4": 30.3, "CCSD(T)": 37.3, "ωB97M-V in C-PCM": 34.5}, {"member": "Si(OH)₃–SiH₃", "note": "Oxidation in one step.", "ωB97M-V": 34.7, "PBE0-D3(BJ)": 40.5, "r²SCAN-D4": 30.2, "LC-ωPBE-D3(BJ)": 43.5, "CCSD(T)": 40.0, "ωB97M-V in C-PCM": 34.5}]}, {"quantity": "the path's highest free energy above the separate reactants at 25 °C, in kJ/mol", "methods_and_checks": ["Each cluster is a free molecule, whose name gives the bond that breaks after a dash, or as atoms 1 and 2 of its SMILES, and one step's rate isn't a film's etch rate. The functionals' values are def2-TZVPD single points by PySCF 2.15.1, in SMD water unless another continuum is named, on B3LYP-D4's structures, which a learned potential proposed, and with B3LYP-D4's vibrations. Any CCSD(T) is Psi4 1.11's DLPNO, with MP2's correction to the basis limit and ωB97M-V's solvation. The separate reactants are the cluster alone, and the etchant with its waters, each at 1 mol/L but for water, which is pure. Every method's barrier is along the path whose top is the lowest found by ωB97M-V, though it may start from a minimum beside that path, and every method's highest free energy is on that same path, which needn't be the lowest by the other methods. These calculations missed their check against measurements. ωB97M-V's barriers are 13 kJ/mol (17%) off on average for molecules in water, and order 49 of 53 clearly different pairs rightly, but its differences are about as far off as the measured ones are large. Against films' etch rates it's 27 kJ/mol (30%) off for Si, Ge and their compounds, and 44 (54%) too low for metals' oxides. It orders only 24 of 35 clear pairs of films rightly, and wrongly makes nitride faster than silica in dilute HF, and Ge slower than Si in H₂O₂.", "The products' complex is the lowest oxidised form that was found, which may lie further steps beyond the last saddle.", "The search sought only the transfer of the oxidant's O, and not of its Cl, which may be much faster."], "members": [{"member": "SiH₂(OH)–SiH₃", "ωB97M-V": 36.9, "PBE0-D3(BJ)": 41.3, "r²SCAN-D4": 34.0, "LC-ωPBE-D3(BJ)": 44.1, "CCSD(T)": 41.6, "ωB97M-V in C-PCM": 35.4}, {"member": "SiH(OH)₂–SiH₃", "ωB97M-V": 35.7, "PBE0-D3(BJ)": 35.8, "r²SCAN-D4": 30.3, "CCSD(T)": 37.3, "ωB97M-V in C-PCM": 34.5}, {"member": "Si(OH)₃–SiH₃", "ωB97M-V": 34.7, "PBE0-D3(BJ)": 40.5, "r²SCAN-D4": 30.2, "LC-ωPBE-D3(BJ)": 43.5, "CCSD(T)": 40.0, "ωB97M-V in C-PCM": 34.5}]}]}